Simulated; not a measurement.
{"formula": "CaPtAgAl5", "space_group": "Imm2", "property": "orbital make-up of the electronic states", "method": {"name": "r²SCAN, with Löwdin's projections of the states", "program": "our DFT code", "known_error": "In our tests on 61 crystals, our DFT code and VASP agreed within 0.05 eV on a centre and 1 point on a share nine times in ten, but another choice of orbitals often changes a share by 10 to 60% of itself, and typically moves a centre by 0.1 eV, or by 0.3 for an early metal's d and 0.7 for a metal's p."}, "notes": ["Our DFT code projects the states on free atoms' orbitals, made orthogonal by Löwdin's method, and our own script averages over energy, so counts and shares are approximate.", "A shell's centre is the mean energy of the middle 80% of its filled states, over all its element's atoms, and its marks are the means around their 10% and 90% points. Its count includes its share of the bonds, so a formally empty shell has one too.", "Energies are from the Fermi level, and states are counted down to −12 eV, or −17 for Al 3p. A shell may have gaps between its marks, so its centre is a mean and needn't be a level. Weight in a distant band can pull a mark far out, and the centre too.", "Densities of states are of both spins, and are converged to about 5%, except beside narrow peaks and in dips. Those at the Fermi level are averaged over about 0.1 eV, so beside a steep edge they take in its tail.", "The rest of the states lies in shells that aren't named, such as most elements' outer s, or in no orbital, as between the atoms. Most metals' empty p shells aren't projected on, so their neighbours' counts and shares take in part of that weight.", "The empty d shell of Ca is projected on for the shares, and not for the counts.", "The d shell of Ca is wide enough to take in part of the neighbours' states, so its weight at the Fermi level can be too high.", "These states are calculated without spin–orbit coupling, which would split Pt 5d."], "values": {"filled_shells": {"Pt 5d": {"electrons_per_atom": 9.1, "centre_eV": -4.48, "lower_mark_eV": -5.8, "upper_mark_eV": -2.5}, "Ag 4d": {"electrons_per_atom": 9.7, "centre_eV": -6.32, "lower_mark_eV": -7.0, "upper_mark_eV": -5.0}, "Al 3p": {"electrons_per_atom": 2.3, "centre_eV": -3.67, "lower_mark_eV": -7.9, "upper_mark_eV": -0.7}}, "states_at_the_fermi_level_per_eV_per_atom": 0.25, "mean_states_per_eV_per_atom_in_ranges_from_the_fermi_level": {"−1.5 to 0 eV": 0.36, "−0.3 to 0 eV": 0.25, "0 to 0.3 eV": 0.27, "0 to 1.5 eV": 0.25}, "shares_at_the_fermi_level_percent": {"Al 3p": 58, "Ca 3d": 10, "Pt 5d": 7, "Ag 4d": 2, "the rest": 21}, "states_at_the_fermi_level_per_eV_per_atom_of_its_element": {"Ca 3d": 0.21, "Pt 5d": 0.15, "Ag 4d": 0.048, "Al 3p": 0.24}}, "structure": {"cell": {"a": 4.041, "b": 7.476, "c": 9.853}, "sites": [["Ca", "2a", 0, 0, 0], ["Pt", "2b", 0, 0.5, 0.2503], ["Ag", "2b", 0, 0.5, 0.7497], ["Al", "2b", 0, 0.5, 1.0036], ["Al", "4d", 0, 0.1948, 0.3602], ["Al", "4d", 0, 0.1812, 0.6565]], "relaxed_in": "r²SCAN", "starting_structure": "a guess, made by putting other elements into a known structure and scaling its cell"}, "ground_state": {"method": "r²SCAN", "program": "our DFT code", "energy_above_hull_meV_per_atom": 57, "magnetic_order": "none"}, "notes_on_the_results": {"notes": ["Within 1.5 eV of the Fermi level the density of states, per eV and atom and averaged over about 0.1 eV, is highest (0.43) at −0.80 eV. Within 1.5 eV of the Fermi level it is lowest (0.19) at +1.40 eV."]}, "run_times": {"this_property": ["Our DFT code, r²SCAN single point with density of states, 2 runs (8 atoms, 10×10×10 k-mesh, 19×19×19 k-mesh for the density of states): 62 to 64 s each on 16 vCPUs (AMD EPYC).", "Of these, the runs added for the analysis of the shells (methods run: r²SCAN) used 17 vCPU-minutes.", "Of these, the runs added for the analysis of the Fermi level (methods run: r²SCAN) used 17 vCPU-minutes.", "A calculation may also rest on runs that weren't added for it."]}}